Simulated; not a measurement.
{"series": "Slip in zinc-blende AlSb", "what_changes": "the fault or slip", "about": "These values are gathered from the members' own records, and the series may have further members that aren't given here. A pair of members is compared in the methods that have both. The methods disagree on it if two put it in opposite orders, each by more than any stated margin, and it's otherwise too close to tell if one is within that margin. Signs are counted likewise. A percentage is null where the mean size is within the margin. Agreement between methods doesn't show that they're right.", "quantities": [{"quantity": "the highest energy on the straight path, in mJ/m²", "methods_and_checks": ["r²SCAN relaxed a member in our DFT code, with plane waves and PAW, and any other functional is a single point on that structure, scaled to its own volume but for HSE06 and TASK. The energy of slip hasn't been checked against measurements."], "members": [{"member": "slip by 1/2[1 -1 0] on (1 1 0)", "r2SCAN": 1314.0, "HSE06": 1327.0, "PBEsol": 1059.0, "LDA": 1098.0}, {"member": "slip by 1/2[1 -1 0] on (1 1 1), in the glide set", "r2SCAN": 3011.0, "HSE06": 3100.0, "PBEsol": 2834.0, "LDA": 2917.0}, {"member": "slip by 1/2[1 -1 0] on (1 1 1), in the shuffle set", "r2SCAN": 1011.0, "HSE06": 1021.0, "PBEsol": 817.0, "LDA": 847.0}, {"member": "slip by 1/2[1 1 0] on (0 0 1)", "r2SCAN": 1791.0, "HSE06": 1816.0, "PBEsol": 1461.0, "LDA": 1516.0, "r2SCAN in VASP": 1785.0}, {"member": "slip by 1/6[1 1 -2] on (1 1 1), in the glide set", "r2SCAN": 1130.0, "HSE06": 1143.0, "PBEsol": 1097.0, "LDA": 1127.0}, {"member": "slip by 1/6[1 1 -2] on (1 1 1), in the glide set, beside an intrinsic fault, as in twinning", "r2SCAN": 1143.0, "HSE06": 1155.0, "PBEsol": 1105.0, "LDA": 1136.0}], "agreement": {"margin": 5.0, "all methods": {"on_each_member's_sign": {"agree": 6, "disagree": 0}, "on_each_pair's_order": {"agree": 13, "disagree": 2}}, "HSE06 against r2SCAN": {"on_each_member's_sign": {"agree": 6, "disagree": 0}, "on_each_pair's_order": {"agree": 15, "disagree": 0}, "mean_difference": 27.0, "mean_absolute_difference_as_percent_of_the_mean_size": 1.7, "mean_absolute_difference_in_changes_between_members_as_percent_of_their_mean_size": 3.6}, "PBEsol against r2SCAN": {"on_each_member's_sign": {"agree": 6, "disagree": 0}, "on_each_pair's_order": {"agree": 13, "disagree": 2}, "mean_difference": -171.0, "mean_absolute_difference_as_percent_of_the_mean_size": 10.9, "mean_absolute_difference_in_changes_between_members_as_percent_of_their_mean_size": 17.7}, "LDA against r2SCAN": {"on_each_member's_sign": {"agree": 6, "disagree": 0}, "on_each_pair's_order": {"agree": 13, "disagree": 2}, "mean_difference": -126.0, "mean_absolute_difference_as_percent_of_the_mean_size": 8.1, "mean_absolute_difference_in_changes_between_members_as_percent_of_their_mean_size": 16.9}}}, {"quantity": "the highest energy on the path that relaxes sideways, in mJ/m²", "methods_and_checks": ["r²SCAN relaxed a member in our DFT code, with plane waves and PAW, and any other functional is a single point on that structure, scaled to its own volume but for HSE06 and TASK. The energy of slip hasn't been checked against measurements."], "members": [{"member": "slip by 1/2[1 -1 0] on (1 1 0)", "r2SCAN": 1184.0, "HSE06": 1195.0, "PBEsol": 871.0, "LDA": 912.0}, {"member": "slip by 1/2[1 -1 0] on (1 1 1), in the glide set", "r2SCAN": 1130.0, "HSE06": 1143.0, "PBEsol": 1097.0, "LDA": 1127.0}, {"member": "slip by 1/2[1 -1 0] on (1 1 1), in the shuffle set", "r2SCAN": 931.0, "HSE06": 941.0, "PBEsol": 733.0, "LDA": 760.0}], "agreement": {"margin": 5.0, "all methods": {"on_each_member's_sign": {"agree": 3, "disagree": 0}, "on_each_pair's_order": {"agree": 2, "disagree": 1}}, "HSE06 against r2SCAN": {"on_each_member's_sign": {"agree": 3, "disagree": 0}, "on_each_pair's_order": {"agree": 3, "disagree": 0}, "mean_difference": 11.3, "mean_absolute_difference_as_percent_of_the_mean_size": 1.0, "mean_absolute_difference_in_changes_between_members_as_percent_of_their_mean_size": 1.2}, "PBEsol against r2SCAN": {"on_each_member's_sign": {"agree": 3, "disagree": 0}, "on_each_pair's_order": {"agree": 2, "disagree": 1}, "mean_difference": -181.0, "mean_absolute_difference_as_percent_of_the_mean_size": 16.8, "mean_absolute_difference_in_changes_between_members_as_percent_of_their_mean_size": 110.7}, "LDA against r2SCAN": {"on_each_member's_sign": {"agree": 3, "disagree": 0}, "on_each_pair's_order": {"agree": 2, "disagree": 1}, "mean_difference": -149.0, "mean_absolute_difference_as_percent_of_the_mean_size": 13.7, "mean_absolute_difference_in_changes_between_members_as_percent_of_their_mean_size": 106.3}}}]}